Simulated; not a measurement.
{"material": "F-43m AlAs(110) on I4mm BaSrTi₂O₆(100) [perovskite (110)]", "family": "junctions of semiconductors and insulators", "design": {"substrate": "BaSrTi2O6", "film": "AlAs", "fit": 1}, "method": "One abrupt interface between two stoichiometric slabs in vacuum, at 0 K, with the film strained to the substrate. Indices are on the axes of each space group's standard setting. Each crystal was relaxed beforehand in r²SCAN+rVV10 in VASP. The learned potential PET-MAD ranked its faces and endings, and with D3 chose the arrangement, and but for magnetic metals and some other magnets set the film's thinning and inner displacements and each slab's far face, which DFT holds as they are. r²SCAN+rVV10 in our DFT code (PAW, 480 eV, dipole correction) relaxed up to 6 Å on each side of the interface, and the same atoms of each slab alone, for up to three pairs of endings. The values are those of the pair with the highest work of separation less the cost of its two cuts, which is the potential's less what the bare slabs gain in DFT. Band edges are those of the unstrained bulk crystals in HSE06, plus any spin–orbit shift from r²SCAN in VASP, lined up by the atoms' potentials in each slab's middle, and followed to the interface along any field there.", "check_against_measurements": {"summary": "The valence offsets were compared with published measurements on 103 pairs, whatever face was measured, and the conduction offsets on 40, many of them derived from measured gaps. They were 0.91 and 0.93 eV off (root mean square). Half of the valence offsets were within 0.38 eV, but 19 missed by over 1 eV, and the worst by 3.9 eV. Sorted afterwards, those with a face that is said to be made neutral by a partly filled plane, or with a warning of a field, did no better than predicting no change, and those with a gap of over 6 eV were about 1.2 eV off. The work and the dipole are unchecked. About a fifth of the library was added after this comparison: most of its magnets, ordered alloys and semimetals, every crystal of over 24 atoms, and those with Pr, Nd or a noble gas.", "properties": {"valence offset": {"bar": "missed, with a mean error in a change of 0.92 eV, against a bar of 0.35 and 1.76 for predicting no change", "least_change_taken_as_resolved": "0.95 eV"}, "conduction offset": {"bar": "missed, with a mean error in a change of 0.70 eV, against a bar of 0.35 and 1.42 for predicting no change", "least_change_taken_as_resolved": "0.95 eV"}}}, "known_limit": "Our DFT code often warns that a k-mesh, which is shifted off Γ, lacks the crystal's symmetry. For 107 bulk crystals with that warning, the HSE06 gaps were within 0.1 eV of VASP's. Its effect on the slabs is untested.", "warnings": ["BaSrTi₂O₆ is a small ordered cell, which stands for a crystal whose mixed atoms are usually disordered. Its gap and band edges may differ from a random one's by a few tenths of an eV.", "Nothing tests how far the two crystals would react in time, or whether this interface could be grown. Other faces, endings or oxygen contents can give very different values."], "caution": "Some of these results are doubtful; see the notes after them.", "substrate": {"formula": "BaSrTi2O6", "space_group": "I4mm", "lattice_lengths_A": [5.577, 5.577, 7.928], "face": "(100)", "cells_in_the_ending": 1, "outer_planes_before_relaxing": "O₂, BaSrTi₂O₂ at 1.4 Å, O₄ at 2.8 Å (the cut goes through a plane of O₄, and leaves it partly filled, with O₂)", "on_the_relaxed_bare_face": "each element's outermost atom lies at a depth of 0.0 Å for O, 0.9 Å for Ba, 1.1 Å for Sr and 1.2 Å for Ti", "hse06_gap_eV": 3.31, "r2scan_rvv10_gap_without_spin_orbit_coupling_eV": 2.23, "spin_orbit_coupling_included": true, "bare_ionisation_energy_eV": 7.03, "bare_electron_affinity_eV": 3.72}, "film": {"formula": "AlAs", "space_group": "F-43m", "lattice_lengths_A": [5.667, 5.667, 5.667], "face": "(110)", "cells_in_the_ending": 1, "outer_planes_before_relaxing": "AlAs, AlAs at 2.0 Å", "on_the_relaxed_bare_face": "each element's outermost atom lies at a depth of 0.0 Å for As and 0.7 Å for Al", "note": "The lattice lengths are the unstrained crystal's, and the bare levels the strained film's.", "hse06_gap_eV": 1.98, "r2scan_rvv10_gap_without_spin_orbit_coupling_eV": 1.76, "spin_orbit_coupling_included": true, "bare_ionisation_energy_eV": 5.7, "bare_electron_affinity_eV": 3.72}, "fit": "2 cells of AlAs(110) on 1 of BaSrTi₂O₆(100), with [001] along [010], in 44.2 Å² and 106 atoms; the film is strained by −1.1% and −1.6% in the plane and +0.9% along its normal", "values": {"valence_offset_eV": 3.19, "conduction_offset_eV": 1.87, "work_of_separation_J_per_m2": 1.61, "shortest_distance_across_A": 1.81, "interface_dipole_eV": 1.87, "alignment": "staggered (type II), with the lower conduction edge in BaSrTi₂O₆ and the higher valence edge in AlAs"}, "standard_errors": {"valence_offset_eV": 0.2, "conduction_offset_eV": 0.2, "interface_dipole_eV": 0.2}, "definitions": {"valence_offset_eV": "The film's valence edge less the substrate's.", "conduction_offset_eV": "The film's conduction edge less the substrate's.", "work_of_separation_J_per_m2": "The energy to part the interface into two relaxed slabs, with the film still strained.", "shortest_distance_across_A": "The shortest distance between an atom of the substrate and one of the film.", "interface_dipole_eV": "How far joining raises the film's levels against the substrate's, from where a common vacuum level puts them.", "standard_errors": "Rough allowances for tied endings, a field in a slab, charge in r²SCAN's bands or a semimetal's gap on the k-mesh. They aren't statistical, and leave out the method's own error."}, "search": ["the learned potential PET-MAD, with D3's dispersion, relaxed 32 placings, and has a work of separation of 1.70 J/m² for this one", "BaSrTi₂O₆ ends, before relaxing and in one cell of its face, in O₂, BaSrTi₂O₂ at 1.4 Å, O₄ at 2.8 Å (the cut goes through a plane of O₄, and leaves it partly filled, with O₂)", "AlAs ends, before relaxing and in one cell of its face, in AlAs, AlAs at 2.0 Å", "BaSrTi₂O₆'s indices are on its ordered cell's axes, and its (100) is the (110) face of its parent perovskite"], "other_endings": [], "bonding": "shortest distance across 1.81 Å (Al–O, the film's atom first); contacts within 1.17 times their covalent radii and 0.7 Å of both atoms' shortest: Al–O 4.5 per nm² at 1.81 Å, As–Sr 2.3 per nm² at 3.15 Å, As–Ba 2.3 per nm² at 3.20 Å", "structure": {"cell_A": [[5.577, 0.0, 0.0], [0.0, 7.928, 0.0], [0.0, 0.0, 50.4]], "symbols": "O O Ba Sr Ti Ti O O O O O O Ba Sr Ti Ti O O O O O O Ba Sr Ti Ti O O O O O O Ba Sr Ti Ti O O O O O O Ba Sr Ti Ti O O O O O O Ba Sr Ti Ti O O O O O O Ba Sr Ti Ti O O O O Al As Al As Al As Al As Al As Al As Al As Al As Al As Al As Al As Al As Al As Al As Al As Al As Al As Al As", "substrate_atoms": 70, "positions_from_the_learned_potential_A": [[1.21, 2.05, 6.66], [4.34, 5.78, 6.66], [5.57, 7.88, 7.58], [5.55, 3.92, 7.83], [3.04, 5.9, 7.83], [2.51, 1.96, 7.82], [2.77, 7.87, 7.71], [2.8, 3.89, 7.82], [4.06, 5.95, 9.32], [1.21, 5.86, 9.02], [1.5, 1.87, 9.31], [4.34, 1.91, 9.04], [2.77, 3.93, 10.59], [2.8, 7.92, 10.58], [5.52, 1.98, 10.55], [0.05, 5.98, 10.54], [5.57, 3.87, 10.54], [0.02, 7.84, 10.56], [1.4, 1.91, 11.95], [4.18, 1.91, 11.95], [4.19, 5.87, 11.96], [1.39, 5.87, 11.96], [0.0, 7.89, 13.35], [0.0, 3.95, 13.35], [2.79, 5.95, 13.35], [2.79, 1.98, 13.35], [2.79, 7.84, 13.35], [2.79, 3.88, 13.35], [4.19, 5.87, 14.74], [1.39, 5.87, 14.74], [1.4, 1.91, 14.75], [4.18, 1.91, 14.75], [2.79, 3.93, 16.14], [2.79, 7.92, 16.14], [0.0, 1.98, 16.14], [0.0, 5.95, 16.14], [0.0, 3.88, 16.14], [0.0, 7.84, 16.14], [1.4, 1.91, 17.53], [4.18, 1.91, 17.53], [4.19, 5.87, 17.53], [1.39, 5.87, 17.53], [0.0, 7.89, 18.93], [0.0, 3.95, 18.93], [2.79, 5.95, 18.93], [2.79, 1.98, 18.93], [2.79, 7.84, 18.93], [2.79, 3.88, 18.93], [4.19, 5.89, 20.32], [1.41, 5.9, 20.4], [1.41, 1.9, 20.41], [4.18, 1.89, 20.32], [2.76, 3.94, 21.65], [2.81, 7.92, 21.63], [0.01, 1.99, 21.72], [0.01, 5.96, 21.72], [5.52, 3.86, 21.68], [0.02, 7.83, 21.78], [1.11, 1.99, 23.34], [4.02, 1.86, 23.01], [4.03, 5.92, 23.01], [1.12, 5.75, 23.34], [5.44, 7.89, 24.73], [5.39, 3.94, 24.65], [2.79, 5.98, 24.31], [2.79, 2.04, 24.33], [2.61, 7.82, 24.27], [2.76, 3.87, 24.33], [3.93, 5.82, 25.81], [3.92, 1.9, 25.82], [2.73, 5.8, 43.04], [1.58, 7.78, 43.74], [0.4, 7.77, 41.59], [4.55, 5.79, 41.46], [3.15, 5.8, 39.44], [1.73, 7.78, 39.49], [0.38, 7.78, 37.45], [4.55, 5.8, 37.45], [3.17, 5.8, 35.43], [1.76, 7.78, 35.43], [0.38, 7.78, 33.41], [4.55, 5.8, 33.4], [3.17, 5.8, 31.37], [1.76, 7.78, 31.41], [0.4, 7.78, 29.36], [4.56, 5.79, 29.38], [3.1, 5.78, 27.41], [1.71, 7.78, 27.38], [2.73, 1.83, 43.04], [1.58, 3.81, 43.74], [0.4, 3.81, 41.59], [4.55, 1.83, 41.46], [3.15, 1.83, 39.44], [1.73, 3.82, 39.49], [0.38, 3.81, 37.45], [4.55, 1.83, 37.45], [3.17, 1.83, 35.43], [1.76, 3.81, 35.43], [0.38, 3.81, 33.41], [4.55, 1.83, 33.4], [3.17, 1.83, 31.37], [1.76, 3.82, 31.4], [0.41, 3.82, 29.35], [4.56, 1.85, 29.38], [3.09, 1.86, 27.42], [1.62, 3.82, 27.28]], "relaxed_positions_A": [[1.21, 2.05, 6.66], [4.34, 5.78, 6.66], [5.57, 7.88, 7.58], [5.55, 3.92, 7.83], [3.04, 5.9, 7.83], [2.51, 1.96, 7.82], [2.77, 7.87, 7.71], [2.8, 3.89, 7.82], [4.06, 5.95, 9.32], [1.21, 5.86, 9.02], [1.5, 1.87, 9.31], [4.34, 1.91, 9.04], [2.77, 3.93, 10.59], [2.8, 7.92, 10.58], [5.52, 1.98, 10.55], [0.05, 5.98, 10.54], [5.57, 3.87, 10.54], [0.02, 7.84, 10.56], [1.4, 1.91, 11.95], [4.18, 1.91, 11.95], [4.19, 5.87, 11.96], [1.39, 5.87, 11.96], [0.0, 7.89, 13.35], [0.0, 3.95, 13.35], [2.79, 5.95, 13.35], [2.79, 1.98, 13.35], [2.79, 7.84, 13.35], [2.79, 3.88, 13.35], [4.19, 5.87, 14.74], [1.39, 5.87, 14.74], [1.4, 1.91, 14.75], [4.18, 1.91, 14.75], [2.79, 3.93, 16.14], [2.79, 7.92, 16.14], [0.0, 1.98, 16.14], [0.0, 5.95, 16.14], [0.0, 3.88, 16.14], [0.0, 7.84, 16.14], [1.4, 1.91, 17.53], [4.18, 1.91, 17.53], [4.19, 5.87, 17.53], [1.39, 5.87, 17.53], [0.0, 7.89, 18.93], [0.0, 3.95, 18.93], [2.79, 5.95, 18.93], [2.79, 1.98, 18.93], [2.79, 7.84, 18.93], [2.79, 3.88, 18.93], [4.18, 5.89, 20.3], [1.4, 5.89, 20.38], [1.4, 1.9, 20.39], [4.17, 1.88, 20.31], [2.76, 3.93, 21.66], [2.81, 7.92, 21.64], [0.01, 2.01, 21.73], [0.01, 5.97, 21.73], [5.51, 3.87, 21.66], [0.02, 7.83, 21.76], [1.12, 1.99, 23.31], [4.03, 1.86, 23.0], [4.03, 5.92, 23.0], [1.12, 5.76, 23.32], [5.45, 7.89, 24.74], [5.39, 3.94, 24.67], [2.8, 5.98, 24.32], [2.8, 2.03, 24.34], [2.63, 7.82, 24.24], [2.77, 3.87, 24.3], [3.96, 5.81, 25.79], [3.95, 1.91, 25.81], [2.72, 5.79, 43.05], [1.56, 7.77, 43.75], [0.38, 7.77, 41.59], [4.54, 5.78, 41.47], [3.14, 5.79, 39.45], [1.72, 7.77, 39.5], [0.37, 7.77, 37.46], [4.54, 5.79, 37.46], [3.16, 5.79, 35.43], [1.75, 7.77, 35.43], [0.37, 7.77, 33.41], [4.54, 5.79, 33.41], [3.16, 5.79, 31.38], [1.74, 7.77, 31.4], [0.4, 7.77, 29.35], [4.55, 5.78, 29.37], [3.11, 5.76, 27.39], [1.72, 7.76, 27.34], [2.72, 1.82, 43.05], [1.56, 3.8, 43.75], [0.38, 3.8, 41.59], [4.54, 1.82, 41.47], [3.14, 1.82, 39.45], [1.72, 3.81, 39.5], [0.37, 3.8, 37.46], [4.54, 1.82, 37.46], [3.16, 1.82, 35.43], [1.75, 3.81, 35.43], [0.37, 3.8, 33.41], [4.54, 1.82, 33.41], [3.16, 1.82, 31.38], [1.75, 3.81, 31.39], [0.4, 3.8, 29.34], [4.55, 1.83, 29.37], [3.1, 1.86, 27.41], [1.62, 3.8, 27.25]], "largest_force_eV_per_A": 0.025}, "notes_on_the_results": {"warnings": ["The slab of BaSrTi₂O₆ carries a field, by which its levels are put 0.14 eV lower at the interface than in its middle. The values are less sure for that.", "BaSrTi₂O₆'s bare levels, and so the dipole, are those of its partly filled plane, and may be far from a real surface's. So may the line-up, where the crystals hardly bond.", "In r²SCAN's narrower gaps the two crystals' bands overlap, so charge that passes between them may make the offsets too small.", "The joined cell has rearranged, moving an atom of O in BaSrTi₂O₆ by 2.6 Å, and another search could end elsewhere."]}, "run_times": ["structure search with the learned potential PET-MAD and D3 (106 atoms): 215 s on 16 vCPUs (AMD EPYC).", "r²SCAN+rVV10 potentials and edges of a bulk crystal in our DFT code, 2 runs (2 to 10 atoms): 4 to 10 s each on 16 vCPUs (AMD EPYC).", "HSE06 band edges of a bulk crystal in our DFT code, 2 runs (2 to 10 atoms): 6 to 11 s each on 16 vCPUs (AMD EPYC).", "r²SCAN+rVV10 relaxation of a slab in our DFT code, 3 runs (36 to 106 atoms): 38 to 150 s each on 16 vCPUs (Intel Xeon).", "r²SCAN+rVV10 single point of a slab in our DFT code, 3 runs (36 to 106 atoms): 18 to 147 s each on 16 vCPUs (AMD EPYC, Intel Xeon)."]}